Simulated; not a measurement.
{"material": "P4/mmm TaRu(101) on F-43m SiC(110)", "family": "metals on semiconductors and insulators", "design": {"substrate": "SiC", "film": "TaRu", "fit": 1}, "method": "One abrupt interface between two stoichiometric slabs in vacuum, at 0 K, with the film strained to the substrate. Indices are on the axes of each space group's standard setting. Each crystal was relaxed beforehand in r²SCAN+rVV10 in VASP. The learned potential PET-MAD ranked its faces and endings, and with D3 chose the arrangement, and but for magnetic metals and some other magnets set the film's thinning and inner displacements and each slab's far face, which DFT holds as they are. r²SCAN+rVV10 in our DFT code (PAW, 480 eV, dipole correction) relaxed up to 6 Å on each side of the interface, and the same atoms of each slab alone, for up to three pairs of endings. The values are those of the pair with the highest work of separation less the cost of its two cuts, which is the potential's less what the bare slabs gain in DFT. Band edges are those of the unstrained bulk crystals in HSE06, plus any spin–orbit shift from r²SCAN in VASP, lined up by the atoms' potentials in each slab's middle, and followed to the interface along any field there.", "check_against_measurements": {"summary": "The barriers were compared with published measurements on 249 pairs, whatever face was measured and with a pair's two barriers related by its measured gap, and were 0.45 eV off for electrons and 0.53 for holes (root mean square), with the largest misses on wide gaps. Their differences between two substrates under one metal beat predicting none, though for electrons only narrowly without the gaps of over 5 eV, but those between two metals on one substrate didn't: they were 0.44 eV off against 0.38, though 70% of those measured at 0.2 eV or more had the right sign. The works were compared with those of 62 pairs, mostly from liquid drops on ceramics or glass and then raised by 28% (the median by which the solid metals' calculated surface energies exceed their liquids' measured surface tensions), and were 0.76 J/m² too high on average, most of all on nitrides, SiC and diamond, and their differences were worse than predicting none (1.04 against 0.54 J/m²). The dipole is unchecked. Where two metals' barriers were calculated to differ by 0.65 eV or more, the measured difference was typically a third of that, so a ranking of metals is the calculation's, and may not hold in real contacts. The 25 electron barriers that were calculated at 0.6 eV or less, with 1.5 eV or more for holes, were 0.5 eV too low on average. About a fifth of the library was added after this comparison: most of its magnets, ordered alloys and semimetals, every crystal of over 24 atoms, and those with Pr, Nd or a noble gas. Eleven electron barriers with those metals, seven of them Cr's, were then 0.77 eV off, or 0.43 without Cr on BN, which was 2.2 eV too low. Three more were stopped unfinished.", "properties": {"electron barrier": {"bar": "missed, with an error in a change of substrate of 0.63 eV, against a bar of 0.40 and 1.31 for predicting no change", "least_change_taken_as_resolved": "0.65 eV"}, "hole barrier": {"bar": "missed, with an error in a change of substrate of 0.80 eV, against a bar of 0.40 and 1.71 for predicting no change", "least_change_taken_as_resolved": "0.8 eV"}}, "failed": {"a barrier's change between two metals on one substrate": "an error of 0.44 eV, against a bar of 0.40 and 0.38 for predicting no change", "work of separation": "an error in a change of 1.04 J/m², against a bar of 0.45 and 0.54 for predicting no change"}}, "known_limit": "Against measurements of liquid metals on crystals with a gap, this method's works of separation did worse than predicting no change. They are those of ideal, clean faces, and can be many times the measured ones, above all on diamond, SiC and nitrides. Our DFT code often warns that a k-mesh, which is shifted off Γ, lacks the crystal's symmetry. For 107 bulk crystals with that warning, the HSE06 gaps were within 0.1 eV of VASP's. Its effect on the slabs is untested.", "warnings": ["Nothing tests how far the two crystals would react in time, or whether this interface could be grown. Other faces, endings or oxygen contents can give very different values."], "caution": "Some of these results are doubtful; see the notes after them.", "substrate": {"formula": "SiC", "space_group": "F-43m", "lattice_lengths_A": [4.35, 4.35, 4.35], "face": "(110)", "cells_in_the_ending": 1, "outer_planes_before_relaxing": "SiC, SiC at 1.5 Å", "on_the_relaxed_bare_face": "each element's outermost atom lies at a depth of 0.0 Å for C and 0.2 Å for Si", "hse06_gap_eV": 2.22, "r2scan_rvv10_gap_without_spin_orbit_coupling_eV": 1.68, "spin_orbit_coupling_included": false, "bare_ionisation_energy_eV": 6.71, "bare_electron_affinity_eV": 4.49}, "film": {"formula": "TaRu", "space_group": "P4/mmm", "lattice_lengths_A": [3.042, 3.042, 3.378], "face": "(101)", "cells_in_the_ending": 1, "outer_planes_before_relaxing": "TaRu, TaRu at 2.3 Å", "on_the_relaxed_bare_face": "each element's outermost atom lies at a depth of 0.0 Å for Ta and 0.3 Å for Ru", "note": "The lattice lengths are the unstrained crystal's, and the bare levels the strained film's.", "bare_work_function_eV": 4.58}, "fit": "1 cell of TaRu(101) on 1 of SiC(110), with [010] along [1-10], in 13.4 Å² and 36 atoms; the film is strained by +1.1% and −4.3% in the plane and +1.8% along its normal", "values": {"electron_barrier_eV": 0.97, "hole_barrier_eV": 1.25, "work_of_separation_J_per_m2": 5.15, "shortest_distance_across_A": 2.06, "interface_dipole_eV": -0.88}, "standard_errors": {}, "definitions": {"electron_barrier_eV": "The substrate's conduction edge less the Fermi level.", "hole_barrier_eV": "The Fermi level less the substrate's valence edge.", "work_of_separation_J_per_m2": "The energy to part the interface into two relaxed slabs, with the film still strained.", "shortest_distance_across_A": "The shortest distance between an atom of the substrate and one of the film.", "interface_dipole_eV": "How far joining raises the film's levels against the substrate's, from where a common vacuum level puts them."}, "search": ["the learned potential PET-MAD, with D3's dispersion, relaxed 32 placings, and has a work of separation of 5.33 J/m² for this one", "SiC ends, before relaxing and in one cell of its face, in SiC, SiC at 1.5 Å", "TaRu ends, before relaxing and in one cell of its face, in TaRu, TaRu at 2.3 Å"], "other_endings": [], "bonding": "shortest distance across 2.06 Å (Ta–C, the film's atom first); contacts within 1.17 times their covalent radii and 0.7 Å of both atoms' shortest: Ta–C 7.5 per nm² at 2.06 Å, Ru–Si 7.5 per nm² at 2.52 Å", "structure": {"cell_A": [[3.076, 0.0, 0.0], [0.0, 4.35, 0.0], [0.0, 0.0, 44.8]], "symbols": "Si C Si C Si C Si C Si C Si C Si C Si C Si C Si C Si C Si C Ta Ru Ta Ru Ta Ru Ta Ru Ta Ru Ta Ru", "substrate_atoms": 24, "positions_from_the_learned_potential_A": [[1.53, 1.95, 7.36], [3.07, 1.13, 7.12], [3.08, 0.0, 8.59], [1.54, 3.29, 8.63], [1.54, 2.17, 10.2], [3.07, 1.08, 10.18], [3.08, 0.0, 11.72], [1.54, 3.27, 11.72], [1.54, 2.18, 13.26], [0.0, 1.09, 13.26], [0.0, 0.0, 14.79], [1.54, 3.26, 14.79], [1.54, 2.18, 16.33], [0.0, 1.09, 16.33], [0.0, 0.0, 17.87], [1.54, 3.26, 17.87], [1.54, 2.17, 19.4], [3.07, 1.09, 19.41], [3.07, 4.35, 20.94], [1.54, 3.26, 20.93], [1.54, 2.18, 22.47], [0.0, 1.11, 22.48], [0.0, 0.03, 24.04], [1.54, 3.28, 23.92], [1.54, 0.82, 37.68], [0.01, 3.01, 37.42], [1.54, 3.0, 35.34], [3.08, 0.83, 35.35], [1.54, 0.77, 33.04], [0.0, 2.94, 33.04], [1.54, 2.92, 30.77], [0.0, 0.75, 30.78], [1.54, 0.75, 28.48], [3.07, 2.94, 28.52], [1.54, 2.9, 25.95], [0.0, 0.79, 26.41]], "relaxed_positions_A": [[1.53, 1.95, 7.36], [3.07, 1.13, 7.12], [3.08, 0.0, 8.59], [1.54, 3.29, 8.63], [1.54, 2.17, 10.2], [3.07, 1.08, 10.18], [3.08, 0.0, 11.72], [1.54, 3.27, 11.72], [1.54, 2.18, 13.26], [0.0, 1.09, 13.26], [0.0, 0.0, 14.79], [1.54, 3.26, 14.79], [1.54, 2.18, 16.33], [0.0, 1.09, 16.33], [0.0, 0.0, 17.87], [1.54, 3.26, 17.87], [1.54, 2.18, 19.41], [3.08, 1.09, 19.41], [3.08, 4.35, 20.95], [1.54, 3.26, 20.94], [1.54, 2.18, 22.48], [-0.0, 1.11, 22.49], [0.0, 0.02, 24.04], [1.54, 3.28, 23.94], [1.54, 1.34, 37.77], [0.0, 3.52, 37.52], [1.54, 3.51, 35.43], [3.07, 1.34, 35.44], [1.54, 1.28, 33.14], [-0.0, 3.46, 33.14], [1.54, 3.0, 30.86], [0.0, 0.8, 30.69], [1.54, 0.78, 28.49], [3.08, 2.96, 28.54], [1.54, 2.96, 25.97], [0.0, 0.86, 26.42]], "largest_force_eV_per_A": 0.052}, "notes_on_the_results": {"warnings": ["Alone, the slab of SiC has states deep in its gap, as a face that isn't fully reconstructed does. Its bare levels, the dipole and the work may therefore be far from a real surface's, and so may the line-up where the crystals hardly bond."]}, "run_times": ["structure search with the learned potential PET-MAD and D3 (36 atoms): 112 s on 16 vCPUs (AMD EPYC).", "r²SCAN+rVV10 potentials and edges of a bulk crystal in our DFT code (2 atoms): 6 s on 16 vCPUs (Intel Xeon).", "HSE06 band edges of a bulk crystal in our DFT code (2 atoms): 8 s on 16 vCPUs (Intel Xeon).", "r²SCAN+rVV10 relaxation of a slab in our DFT code, 3 runs (12 to 36 atoms): 26 to 206 s each on 16 vCPUs (AMD EPYC, Intel Xeon).", "r²SCAN+rVV10 single point of a slab in our DFT code, 3 runs (12 to 36 atoms): 16 to 75 s each on 16 vCPUs (AMD EPYC, Intel Xeon)."]}